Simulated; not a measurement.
{"reaction": "Ir(hfac)(CO)2 + SiH3N(CH3)2 → Ir(N(CH3)2)(CO)2 + SiH3OC(CF3)(CHC(CF3)(O))", "what": "Exchange of ligands in the gas: hfac on Ir changes places with N(CH3)2 on the Si of SiH3N(CH3)2.", "abbreviations": {"hfac": "hexafluoroacetylacetonate, C5HO2F6"}, "about": "One reaction of two uncharged molecules in the gas. The first is a precursor for atomic layer or chemical vapour deposition, a fragment of one or the product of its earlier exchanges, and the other a co-reactant, etchant, by-product or radical that it may meet. Such reactions run where doses overlap, and are only analogues of those on a surface. The reaction was listed by rule, so the same pair may react faster in another way, and its molecules may never have been made. Each is taken as a monomer, though some, such as BH3 and many of Al's, dimerise. Formulas show which atoms are joined, and no multiple bonds.", "method": {"program": "PySCF 2.15.1, in Gaussian basis sets with density fitting. Elements beyond Kr have scalar-relativistic core potentials, and lighter ones no relativity.", "search": "The learned potential OrbMol-v2 searched each molecule's shapes, conformers and spins. It sought the path from random guesses with the bonds half made, and by drawing the free molecules together, and followed each saddle down on both sides. Isomers of one complex are taken to interconvert freely.", "structures": "The lowest few forms of each molecule and the lowest path's saddles were relaxed in ωB97X-D3(BJ), in def2-TZVP with def2-SVP on C and H. So were that path's intermediates, and the reactants' complex and the deepest one where the potential binds them by over 34 kJ/mol, in one whole spin. That functional also gave the harmonic vibrations (by finite differences), the dipoles, the Mayer bond orders and the Hirshfeld charges, whose free atoms are spherical, spin-restricted Hartree–Fock ones.", "energies": "Single points on those structures in def2-TZVPD, with no counterpoise correction. ωB97M-V is the main method, and each molecule has the spin that is lowest in it. Open shells are unrestricted, and so is a singlet saddle, pair's complex or molecule with a partly filled d shell, where ωB97X-D3(BJ) finds that lower. Those states were tested for stability only in that functional, from which the others start. The d⁰ molecules of Cr, Ru and Os were tested too, unless a doubt says otherwise, but are taken as open shells only where all four functionals prefer that by 8 kJ/mol or more, since exact exchange favours it. Other singlet molecules are restricted and untested. r²SCAN has no exact exchange, and usually puts barriers too low. Spin–orbit coupling is left out, but for the levels of free O, OH and halogen atoms, which are from separate first-order PBE0 runs in our DFT code.", "thermal_terms": "Ideal gases at 1 bar, of rigid rotors with unscaled harmonic vibrations, each in one conformer. The entropy of modes under about 100 cm⁻¹ is damped by Grimme's formula. All the methods share these terms.", "rates": "Transition-state theory from the free reactants over each saddle, with Eckart's tunnelling. That is in series with their meeting, as hard spheres 5 Å across, and with the products' parting, by detailed balance with such a meeting (or for a single product, with its falling apart at kT/h). They're forward rates, in the limit of high pressure, with any complex in a steady state. An error of 10 kJ/mol changes one eightfold at 300 °C. The shared entropies' error can be tenfold too, and isn't in the spread."}, "known_errors": ["Against measurements on small molecules, ωB97M-V missed three of our five marks. Its reaction enthalpies are off by 7 kJ/mol on average (8%) in 27 cases with no transition metal, which passed, and by 20 (24%) in 14 with one, which missed. Its 16 rates of abstraction are off threefold on average, which passed. Its 12 other rates are off twentyfold, and their changes between like cases by 106%, which missed. The worst are its only two of transition metals: Ti(NMe2)4 with NH3 is ten million times too slow, for no known reason, and Fe(CO)4 with H2, which changes spin, 20,000 times too fast. Its 20 activation energies are off by 7 kJ/mol (42%), which missed. In that order CCSD(T), which lacks that Ti case, is off by 6%, 16%, elevenfold, eightfold and 21%. Four more cases have no calculated rate. Nearly all the rates are of silanes and germanes, and none is of Mo, W, Ru, Rh or Ir, nor of an exchange between centres, a silylation, an addition to an oxo or a transfer of O.", "In 47 random cases with a rate, most of them small, a separate search from other random starts gave one over ten times higher in 1 (2%), by 300,000 times, and over ten times lower in 2.", "DFT refines only the potential's lowest saddle for a stage, unless that fails. "], "molecules": {"Ir(hfac)(CO)2": {"spin": "singlet", "reacting_bonds": ["Ir–O 2.05 Å, order 0.44; summed over that group's 2 donor atoms, 0.88"], "charges_e": ["Ir +0.10"], "dipole_D": 0.32, "symmetry_number": 2}, "SiH3N(CH3)2": {"spin": "singlet", "reacting_bonds": ["Si–N 1.72 Å, order 1.11"], "charges_e": ["Si +0.34"], "dipole_D": 1.06, "symmetry_number": 1}, "Ir(N(CH3)2)(CO)2": {"spin": "singlet", "reacting_bonds": ["Ir–N 1.91 Å, order 1.10"], "charges_e": ["Ir +0.06"], "dipole_D": 2.87, "symmetry_number": 2}, "SiH3OC(CF3)(CHC(CF3)(O))": {"spin": "singlet", "reacting_bonds": ["Si–O 1.69 Å, order 0.90; summed over that group's 2 donor atoms, 0.99"], "charges_e": ["Si +0.40"], "dipole_D": 0.9, "symmetry_number": 1}}, "reaction_enthalpy_at_298_K_kJ_mol": {"ωB97M-V": 125.9, "PW6B95-D3(BJ)": 117.8, "PBE0-D3(BJ)": 119.4, "r²SCAN-D4": 116.7, "range": "9.2 kJ/mol, 8% of their mean size", "signs": "agree"}, "of_which_zero_point_kJ_mol": -0.3, "reaction_entropy_at_298_K_J_mol_K": 18.0, "ωB97M-V_reaction_free_energy_at_1_bar_kJ_mol": {"100 °C": 119.4, "200 °C": 117.8, "300 °C": 116.3, "400 °C": 114.7}, "paths": [{"whole_spin": "singlet", "tries": 216, "path": "The lowest that one search found. A lower one may exist.", "another_search": "Those tries were in two searches, and the other's path is 4.0 powers of ten slower at 300 °C in ωB97M-V.", "stages": [{"imaginary_mode_cm-1": "115i", "enthalpy_over_the_free_reactants_at_298_K_kJ_mol": {"ωB97M-V": 43.0, "PW6B95-D3(BJ)": 38.7, "PBE0-D3(BJ)": 44.9, "r²SCAN-D4": 41.9, "range": "6.2 kJ/mol, 15% of their mean size", "signs": "agree"}, "of_which_zero_point_kJ_mol": 10.7, "entropy_at_298_K_J_mol_K": -226.6, "parting": ["Ir–O 2.16 Å, order 0.15", "Si–N 1.92 Å, order 0.74"], "forming": ["Ir–N 2.12 Å, order 0.47", "Si–O 1.97 Å, order 0.52; summed over that group's 2 donor atoms, 0.79"], "charge_on_the_first_reactants_atoms_e": 0.05, "structure_Å": "Ir 0.00 0.00 0.00; C -1.05 1.10 1.00; O -1.73 1.78 1.63; C 1.52 0.77 0.77; O 2.45 1.22 1.26; O 0.88 -1.77 -0.87; C 1.64 -2.78 -0.86; C 1.37 -3.96 -1.54; H 2.07 -4.79 -1.48; C 0.12 -4.14 -2.17; O -0.77 -3.29 -2.35; C -0.26 -5.55 -2.68; F 0.73 -6.44 -2.51; F -0.56 -5.51 -3.99; F -1.34 -5.99 -2.01; C 2.90 -2.64 0.02; F 3.71 -3.70 -0.09; F 3.58 -1.54 -0.33; F 2.54 -2.52 1.30; C -2.02 -2.23 -0.13; H -2.72 -2.86 -0.70; H -2.54 -1.85 0.77; H -1.18 -2.84 0.20; N -1.56 -1.09 -0.94; C -2.72 -0.27 -1.33; H -3.23 0.12 -0.44; H -2.39 0.58 -1.94; H -3.43 -0.86 -1.92; Si -0.46 -1.35 -2.49; H 0.03 0.10 -2.21; H 0.74 -1.75 -3.30; H -1.53 -1.18 -3.51"}], "lowest_complexes_found": [{"what": "the products' complex", "enthalpy_over_the_free_reactants_at_298_K_kJ_mol": {"ωB97M-V": -32.0, "PW6B95-D3(BJ)": -30.1, "PBE0-D3(BJ)": -30.4, "r²SCAN-D4": -24.2, "range": "7.8 kJ/mol, 27% of their mean size", "signs": "agree"}, "entropy_at_298_K_J_mol_K": -208.6, "parting": ["Ir–O 3.22 Å, order 0.00", "Si–N 1.86 Å, order 0.84"], "forming": ["Ir–N 2.11 Å, order 0.45", "Si–O 1.84 Å, order 0.67; summed over that group's 2 donor atoms, 1.19"], "other_bonds_between_the_two": ["Ir–Si 2.73 Å, order 0.22", "Ir–H 1.71 Å, order 0.48"], "charge_on_the_first_reactants_atoms_e": -0.04}]}], "rates": {"°C": [100, 200, 300, 400], "log10_rate_constant_cm3_per_molecule_and_s": {"ωB97M-V": [-26.4, -23.1, -22.0, -21.3], "PW6B95-D3(BJ)": [-25.3, -22.5, -21.6, -20.9], "PBE0-D3(BJ)": [-25.6, -23.1, -22.1, -21.4], "r²SCAN-D4": [-25.2, -22.8, -21.9, -21.2], "range": [1.2, 0.6, 0.5, 0.5]}, "ωB97M-V_log10_chance_per_collision": [-16.9, -13.6, -12.5, -11.8], "ωB97M-V_limited_at_300_°C_by": "a saddle", "ωB97M-V_tunnelling_factor_at_the_highest_saddle": [1.0, 1.0, 1.0, 1.0]}, "doubts": ["Some of these results are doubtful; see the notes after them."], "notes_on_the_results": {"doubts": ["Only one of the two searches found the lowest saddle, and it found no other near it. So this pair's saddles are easily missed, and a far lower one may exist."]}, "run_times": ["search over shapes, conformers and spins, with the learned potential OrbMol-v2, 4 runs (13 to 19 atoms): 20 to 90 s each on 4 vCPUs (AMD EPYC, Intel Xeon).", "ωB97X-D3(BJ) relaxations and vibrations, and single points in four functionals, in PySCF (19 atoms): 2,594 s on 32 vCPUs (AMD EPYC).", "ωB97X-D3(BJ) relaxations and vibrations, and single points in four functionals, in PySCF (13 atoms): 245 s on 4 vCPUs (AMD EPYC).", "ωB97X-D3(BJ) relaxations and vibrations, and single points in four functionals, in PySCF (14 atoms): 974 s on 8 vCPUs (Intel Xeon).", "ωB97X-D3(BJ) relaxations and vibrations, and single points in four functionals, in PySCF (18 atoms): 1,973 s on 16 vCPUs (AMD EPYC).", "search for a reaction's path, with the learned potential OrbMol-v2, 3 runs (32 atoms): 1,860 to 1,947 s each on 16 vCPUs (AMD EPYC).", "ωB97X-D3(BJ) saddle search and vibrations, and single points in four functionals, in PySCF, 2 runs (32 atoms): 8,919 to 9,850 s each on 32 vCPUs (AMD EPYC, Intel Xeon).", "ωB97X-D3(BJ) relaxation of a complex, its vibrations, and single points in four functionals, in PySCF, 2 runs (32 atoms): 12,832 to 18,420 s each on 32 vCPUs (AMD EPYC)."]}